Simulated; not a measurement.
{"property": "how strain changes a point defect's energies", "host": "anatase TiO2", "formula": "TiO2", "defect": "Co on a site of Ti", "symbol": "Co_Ti", "method": "Plane-wave PAW DFT, in a supercell of 162 sites with one k-point away from Γ, Gaussian smearing of 0.01 eV and no symmetry, at 0 K and without vibrations, dispersion or spin–orbit coupling. Each charge starts from its own lowest site, structure and spin, which a search of many sites, rebonded shapes and random moves had found in r²SCAN and HSE06, without strain. HSE06 relaxed the atoms to 0.005 eV/Å without strain, and to 0.01 at each strain of the series. DD-r²SCAN and r²SCAN each moved the atoms again, without strain. Each method has its own lattice and elastic constants, and its cutoff's middle is 510 eV in HSE06, 570 eV in DD-r²SCAN and 570 eV in r²SCAN. DD-r²SCAN is a dielectric-dependent global hybrid on r²SCAN, whose 16.6% of exact exchange is the inverse of r²SCAN's optical permittivity. Each relaxed cell was searched for lower electronic states, with an open shell's net spin held. A strained one starts from the unstrained structure and magnetic order, so another form may come lower under strain. Dipoles come from the stress less the perfect supercell's, averaged over the defect's own symmetry. Charged formation energies have Kumagai and Oba's correction, with r²SCAN's static permittivity and its slope in the strain. Their dipoles take the band edge's own slope, in place of the program's estimated offset.", "known_error": "Against measurements, and as a share of their mean size, HSE06 missed the volumes of 12 dopants in Si, Ge, GaAs and diamond by 20% on average, the pressure shifts of 16 levels in Si, Ge, GaAs and InP by 19%, and the traceless dipoles of 6 defects in Si and diamond by 26%, with every clear sign right. Most of those levels' shifts are largely the band's own. No other host was checked, and so no oxide or nitride.", "definitions": "Strain and stress are positive in tension. The conventional cell's a lies along x and its b in the plane of x and y, and tensors are listed as xx, yy, zz, yz, xz and xy. The elastic dipole is minus the formation energy's slope in the strain, with the atoms' chemical potentials fixed. The relaxation volume is that energy's slope in the pressure, where 1 Å³ is 6.24 meV/GPa. It's the crystal's change of volume at a fixed number of sites. An atom's listed neighbours are only its nearest, and may leave out bonds that are over about a tenth longer. A charged defect's values depend on where its electrons go, and have the Fermi level tied to the valence band's top unless they name the conduction band. Where a strain splits either edge, dipoles and slopes take its mean, while the series takes the highest valence state and the lowest conduction one. Under biaxial strain the crystal is a film on the named plane with a free face, and under uniaxial stress a bar along the named direction with free sides, both by linear elasticity. Slopes are for the printed orientation under each equivalent plane or direction. The series takes at each sign the one that lowers the energy most, as if the defect could turn. Each charge is oriented and turned by itself, so the difference of two charges' printed slopes needn't be a level's. The values hold only for the printed form and its copies under the host's symmetry. Any form on an unlike site or along an unlike bond wasn't strained, though it can lie close in energy and have slopes of the other sign.", "notes": ["This host's static permittivity grows quickly under tension, and its inverse is extrapolated linearly, so charged states' values there are less sure.", "By the search it can also take the charge 0, +1 and +2, at which it wasn't strained.", "All the methods share a supercell and k-point that needn't have the host's symmetry. Where an unpaired electron has nearly equal orbitals to choose from, that can pick one or turn the dipole.", "At a biaxial strain of +1% in HSE06, the charge -1 may have changed its form, as its energy is 24 meV lower than the stresses account for."], "host_crystal": {"space_group": "I4_1/amd", "a_b_c_Å": {"HSE06": [3.759, 3.759, 9.586], "DD-r²SCAN": [3.758, 3.758, 9.541], "r²SCAN": [3.777, 3.777, 9.581]}, "volume_per_atom_Å3": {"HSE06": 11.29, "DD-r²SCAN": 11.23, "r²SCAN": 11.39}, "bulk_modulus_GPa": {"HSE06": 201, "DD-r²SCAN": 204, "r²SCAN": 189}, "elastic_constants_in_HSE06_GPa": {"C11": 371, "C12": 164, "C13": 159, "C33": 227, "C44": 53, "C66": 67}, "band_gap_eV": {"HSE06": 3.71, "DD-r²SCAN": 4.0, "r²SCAN": 2.52}, "gap_under_pressure_meV_per_GPa": {"HSE06": -1.3, "DD-r²SCAN": -1.5, "r²SCAN": -3.4}, "dipole_to_add_per_unit_charge_for_the_conduction_band_in_HSE06_eV": [3.4, 3.4, -2.6, 0.0, 0.0, 0.0]}, "states": [{"charge": -1, "net_spin_μB": 4, "structure_in_HSE06": {"point_group_within_0.04_Å": "m", "in_words": "One Co has 6 O at 1.88 to 2.10 Å, and lies on a site of Ti, which in the perfect crystal has 6 neighbours at a mean 1.94 Å. The largest moments, in μB, are 3.18 on Co, 0.17 on O and 0.15 on O.", "nearest_atoms_Å": ["Co 0.00 0.00 0.00", "O 1.81 0.00 0.47", "O -0.07 0.00 -1.96", "O -0.08 -1.93 -0.40", "O -0.08 1.93 -0.40", "O -1.94 0.00 0.47", "O -0.05 0.00 2.10"]}, "Bader_charges_and_volumes_in_HSE06": "Co +1.85 e and 7.5 Å³; the perfect host's O -1.23 e and 13.6 Å³; the perfect host's Ti +2.45 e and 6.8 Å³", "elastic_dipole_eV": {"HSE06": [1.4, 3.9, -0.2, 0.0, 0.4, 0.0], "DD-r²SCAN": [1.0, 3.5, -0.6, 0.0, 0.5, 0.0], "r²SCAN": [0.7, 3.4, -0.6, 0.0, 0.5, 0.0]}, "relaxation_volume_Å3": {"HSE06": 0.7, "DD-r²SCAN": 0.4, "r²SCAN": 0.2}, "relaxation_volume_with_the_Fermi_level_at_the_conduction_band_Å3": {"HSE06": 0.9, "DD-r²SCAN": 0.6, "r²SCAN": 0.8}, "slopes_of_the_formation_energy": {"meV_per_%_of_biaxial_strain": {"(0 0 1)": {"HSE06": -55, "DD-r²SCAN": -54, "r²SCAN": -50}}, "meV_per_%_of_strain_under_uniaxial_stress": {"[1 0 0]": {"HSE06": -6, "DD-r²SCAN": -7, "r²SCAN": -4}, "[0 1 0]": {"HSE06": -37, "DD-r²SCAN": -37, "r²SCAN": -36}}}}, {"charge": -2, "net_spin_μB": 3, "structure_in_HSE06": {"point_group_within_0.04_Å": "2", "in_words": "One Co has 6 O at 2.00 to 2.13 Å, and lies on a site of Ti, which in the perfect crystal has 6 neighbours at a mean 1.94 Å. The largest moments, in μB, are 2.67 on Co.", "nearest_atoms_Å": ["Co 0.00 0.00 0.00", "O -1.95 -0.04 0.47", "O 0.04 1.95 -0.47", "O 1.97 -0.04 0.47", "O 0.04 -1.97 -0.47", "O -0.01 -0.01 -2.13", "O 0.01 0.01 2.13"]}, "Bader_charges_and_volumes_in_HSE06": "Co +1.46 e and 8.8 Å³", "elastic_dipole_eV": {"HSE06": [10.4, 10.4, 2.4, 0.2, 0.2, 0.0], "DD-r²SCAN": [9.8, 9.8, 1.8, 0.2, 0.2, 0.0], "r²SCAN": [8.1, 8.1, 0.3, 0.2, 0.2, 0.0]}, "relaxation_volume_Å3": {"HSE06": 4.4, "DD-r²SCAN": 3.8, "r²SCAN": 2.5}, "relaxation_volume_with_the_Fermi_level_at_the_conduction_band_Å3": {"HSE06": 4.8, "DD-r²SCAN": 4.3, "r²SCAN": 3.6}, "slopes_of_the_formation_energy": {"meV_per_%_of_biaxial_strain": {"(0 0 1)": {"HSE06": -174, "DD-r²SCAN": -172, "r²SCAN": -159}}, "meV_per_%_of_strain_under_uniaxial_stress": {"[1 0 0], [0 1 0]": {"HSE06": -69, "DD-r²SCAN": -69, "r²SCAN": -64}}}}], "levels": [{"transition": "(-1/-2)", "above_the_valence_band_eV": {"HSE06": 2.38, "DD-r²SCAN": 2.59, "r²SCAN": 1.84}, "growth_of_its_distance_from_the_valence_band_meV_per_GPa": {"HSE06": 23, "DD-r²SCAN": 21, "r²SCAN": 14}, "growth_of_its_distance_from_the_conduction_band_meV_per_GPa": {"HSE06": -24, "DD-r²SCAN": -23, "r²SCAN": -18}}], "agreement_of_the_methods": "Each of the defect's volumes and slopes has 3 methods. Of the 10 that aren't close to zero, they agree on every sign, and their range is a median 27% of the largest size. They agree on the order of the charges' volumes.", "series_in_HSE06": {"hydrostatic_pressure": {"volume_change_%": [-1.5, 0.0, 1.5], "pressure_GPa": [3.09, 0.0, -2.93], "band_gap_eV": [3.703, 3.708, 3.711], "charge_-1": {"change_in_formation_energy_meV": [11, 0, -17], "mean_distance_from_Co_to_its_6_nearest_O_Å": [1.969, 1.98, 1.991]}, "charge_-2": {"change_in_formation_energy_meV": [79, 0, -90], "mean_distance_from_Co_to_its_6_nearest_O_Å": [2.039, 2.052, 2.066]}, "(-1/-2)_above_the_valence_band_eV": [2.443, 2.375, 2.302]}, "biaxial_strain_on_(0 0 1)": {"strain_%": [-2.0, -1.0, 0.0, 1.0, 2.0], "stress_GPa": [-6.25, -3.12, 0.0, 3.17, 6.36], "volume_change_per_unit_strain": 0.6, "band_gap_eV": [3.934, 3.819, 3.708, 3.61, 3.522], "rise_of_the_valence_top_beyond_its_mean_slope_meV": [-16, -7, 0, -5, -17], "charge_-1": {"change_in_formation_energy_meV": [113, 58, 0, -96, -186], "mean_distance_from_Co_to_its_6_nearest_O_Å": [1.97, 1.975, 1.98, 1.979, 1.987]}, "charge_-2": {"change_in_formation_energy_meV": [349, 180, 0, -175, -359], "mean_distance_from_Co_to_its_6_nearest_O_Å": [2.042, 2.046, 2.052, 2.058, 2.065]}, "(-1/-2)_above_the_valence_band_eV": [2.611, 2.497, 2.375, 2.296, 2.203]}, "uniaxial_stress_along_[1 0 0]_unless_another_is_named": {"strain_%": [-1.0, 0.0, 1.0], "stress_GPa": [-2.52, 0.0, 2.47], "volume_change_per_unit_strain": 0.24, "band_gap_eV": [3.755, 3.708, 3.671], "rise_of_the_valence_top_beyond_its_mean_slope_meV": [-5, 0, -3], "charge_-1": {"direction": ["[1 0 0]", null, "[0 1 0]"], "change_in_formation_energy_meV": [8, 0, -36], "mean_distance_from_Co_to_its_6_nearest_O_Å": [1.979, 1.98, 1.983]}, "charge_-2": {"change_in_formation_energy_meV": [76, 0, -67], "mean_distance_from_Co_to_its_6_nearest_O_Å": [2.05, 2.052, 2.055]}, "(-1/-2)_above_the_valence_band_eV": [2.443, 2.375, 2.344]}}, "run_times": ["HSE06 relaxation and search for lower states of the perfect supercell, in the DFT code (162 atoms): 39 s on one H200.", "HSE06 relaxation and search for lower states, in the DFT code, 2 runs (162 atoms): 2,307 to 7,123 s each on 16 vCPUs (AMD EPYC, Intel Xeon).", "HSE06 relaxations and searches for lower states under strain of the perfect supercell, in the DFT code, 3 runs (162 atoms): 61 to 113 s each on one H200.", "HSE06 relaxations and searches for lower states under strain of the perfect supercell, in the DFT code (162 atoms): 71 s on one H100.", "HSE06 relaxations and searches for lower states under strain, in the DFT code, 2 runs (162 atoms): 22,375 to 30,348 s each on 16 vCPUs (Intel Xeon, Intel Xeon 6975P-C).", "HSE06 relaxation and search for lower states, in the DFT code (162 atoms): 67 s on one H100.", "DD-r²SCAN relaxation and search for lower states of the perfect supercell, in the DFT code (162 atoms): 51 s on one H200.", "DD-r²SCAN relaxation and search for lower states, in the DFT code, 2 runs (162 atoms): 109 to 123 s each on one H100.", "r²SCAN relaxation and search for lower states of the perfect supercell, in the DFT code (162 atoms): 199 s on 8 vCPUs (AMD EPYC).", "r²SCAN relaxation and search for lower states, in the DFT code, 2 runs (162 atoms): 1,097 to 1,238 s each on 8 vCPUs (AMD EPYC, Intel Xeon)."]}